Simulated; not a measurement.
{"series": "Paramagnetic pairs with Ca on a site of Ga in wurtzite GaN, at the charge +1", "what_changes": "its partner (a small v is a vacancy)", "about": "These values are gathered from the members' own records, and the series may have further members that aren't given here. A pair of members is compared in the methods that have both. The methods disagree on it if two put it in opposite orders, each by more than any stated margin, and it's otherwise too close to tell if one is within that margin. Signs are counted likewise. A percentage is null where the mean size is within the margin. Agreement between methods doesn't show that they're right.", "quantities": [{"quantity": "the principal hyperfine coupling of ⁶⁹Ga, for the shell and along the axis where it's largest in HSE06, in MHz", "methods_and_checks": ["These are calculated by DFT in VASP, in HSE06, a dielectric-dependent PBE0, r²SCAN and PBEsol, all at HSE06's static structure, with no spin–orbit coupling. Even in the hybrids, a small isotropic part can be off by tens of per cent or more for that reason, as each record's tests on radicals show. Each cell has one k-point. For the same spin density a coupling goes as 1/S. Against measured couplings, HSE06's median error in size was 7% for nuclei other than transition-metal guests' own, which passed our check, and 39% for those, which missed it: d³ and d⁵ ions were too small, and the d⁷ and d⁸ ions of Co, Ni and Cu too large."], "members": [{"member": "Al_Ga, S = 1", "HSE06": -52.3, "DD-PBE0": -50.0, "r²SCAN": -47.9, "PBEsol": -30.5}, {"member": "Cd_Ga, S = 3/2", "note": "another state is close", "HSE06": -35.1, "DD-PBE0": -33.5, "r²SCAN": -32.9, "PBEsol": -20.2}, {"member": "Fe_Ga, S = 5/2", "note": "another state is close", "HSE06": -19.5, "DD-PBE0": -18.8, "r²SCAN": -18.7, "PBEsol": -11.8}, {"member": "Ge_Ga, S = 1/2", "HSE06": -100.0, "DD-PBE0": -95.7, "r²SCAN": -94.1, "PBEsol": -58.8}, {"member": "H_i, S = 1/2", "HSE06": -108.0, "DD-PBE0": -104.0, "r²SCAN": -97.0, "PBEsol": -55.2}, {"member": "In_Ga, S = 1", "HSE06": -51.7, "DD-PBE0": -49.7, "r²SCAN": -47.1, "PBEsol": -30.0}, {"member": "Li_i, S = 1/2", "HSE06": -93.2, "DD-PBE0": -88.9, "r²SCAN": -89.6, "PBEsol": -62.4}, {"member": "Mn_Ga, S = 1", "HSE06": 31.0, "DD-PBE0": 30.1, "r²SCAN": 33.8, "PBEsol": 34.9}, {"member": "S_N, S = 1/2", "HSE06": -99.9, "DD-PBE0": -94.8, "r²SCAN": -94.2, "PBEsol": -61.6}, {"member": "Sc_Ga, S = 1", "HSE06": -51.6, "DD-PBE0": -49.7, "r²SCAN": -47.6, "PBEsol": -30.4}, {"member": "Si_Ga, S = 1/2", "HSE06": -101.0, "DD-PBE0": -96.6, "r²SCAN": -95.6, "PBEsol": -59.8}, {"member": "Sn_Ga, S = 1/2", "HSE06": -100.0, "DD-PBE0": -95.2, "r²SCAN": -94.0, "PBEsol": -59.5}, {"member": "v_N, S = 1/2", "HSE06": 176.0, "DD-PBE0": 177.0, "r²SCAN": 196.0, "PBEsol": 201.0}], "agreement": {"margin": 1.0, "all methods": {"on_each_member's_sign": {"agree": 13, "disagree": 0}, "on_each_pair's_order": {"agree": 60, "disagree": 9, "too_close_to_tell": 9}}, "DD-PBE0 against HSE06": {"on_each_member's_sign": {"agree": 13, "disagree": 0}, "on_each_pair's_order": {"agree": 70, "disagree": 0, "too_close_to_tell": 8}, "mean_difference": 2.73, "mean_absolute_difference_as_percent_of_the_mean_size": 3.7, "mean_absolute_difference_in_changes_between_members_as_percent_of_their_mean_size": 2.8}, "r²SCAN against HSE06": {"on_each_member's_sign": {"agree": 13, "disagree": 0}, "on_each_pair's_order": {"agree": 70, "disagree": 0, "too_close_to_tell": 8}, "mean_difference": 5.88, "mean_absolute_difference_as_percent_of_the_mean_size": 7.5, "mean_absolute_difference_in_changes_between_members_as_percent_of_their_mean_size": 6.1}, "PBEsol against HSE06": {"on_each_member's_sign": {"agree": 13, "disagree": 0}, "on_each_pair's_order": {"agree": 60, "disagree": 9, "too_close_to_tell": 9}, "mean_difference": 27.8, "mean_absolute_difference_as_percent_of_the_mean_size": 35.4, "mean_absolute_difference_in_changes_between_members_as_percent_of_their_mean_size": 22.1}}}, {"quantity": "the principal hyperfine coupling of ¹⁴N, for the shell and along the axis where it's largest in HSE06, in MHz", "methods_and_checks": ["These are calculated by DFT in VASP, in HSE06, a dielectric-dependent PBE0, r²SCAN and PBEsol, all at HSE06's static structure, with no spin–orbit coupling. Even in the hybrids, a small isotropic part can be off by tens of per cent or more for that reason, as each record's tests on radicals show. Each cell has one k-point. For the same spin density a coupling goes as 1/S. Against measured couplings, HSE06's median error in size was 7% for nuclei other than transition-metal guests' own, which passed our check, and 39% for those, which missed it: d³ and d⁵ ions were too small, and the d⁷ and d⁸ ions of Co, Ni and Cu too large."], "members": [{"member": "Al_Ga, S = 1", "HSE06": 48.8, "DD-PBE0": 44.9, "r²SCAN": 47.2, "PBEsol": 23.4}, {"member": "Cd_Ga, S = 3/2", "note": "another state is close. In PBEsol this coupling differs between the one k-point and a mesh by 18% of the larger.", "HSE06": 32.9, "DD-PBE0": 30.5, "r²SCAN": 32.8, "PBEsol": 14.0}, {"member": "Fe_Ga, S = 5/2", "note": "another state is close", "HSE06": 19.4, "DD-PBE0": 17.9, "r²SCAN": 19.2, "PBEsol": 9.45}, {"member": "Ge_Ga, S = 1/2", "HSE06": 101.0, "DD-PBE0": 94.0, "r²SCAN": 106.0, "PBEsol": 51.2}, {"member": "H_i, S = 1/2", "note": "In PBEsol this coupling differs between the one k-point and a mesh by 12% of the larger.", "HSE06": 97.2, "DD-PBE0": 89.1, "r²SCAN": 85.2, "PBEsol": 41.4}, {"member": "In_Ga, S = 1", "HSE06": 49.0, "DD-PBE0": 44.8, "r²SCAN": 45.9, "PBEsol": 23.3}, {"member": "Li_i, S = 1/2", "HSE06": 106.0, "DD-PBE0": 99.3, "r²SCAN": 116.0, "PBEsol": 61.2}, {"member": "Mn_Ga, S = 1", "HSE06": -8.03, "DD-PBE0": -6.48, "r²SCAN": -4.38, "PBEsol": -3.96}, {"member": "S_N, S = 1/2", "HSE06": 102.0, "DD-PBE0": 94.2, "r²SCAN": 106.0, "PBEsol": 54.0}, {"member": "Sc_Ga, S = 1", "note": "In PBEsol this coupling differs between the one k-point and a mesh by 10% of the larger.", "HSE06": 49.2, "DD-PBE0": 45.3, "r²SCAN": 47.5, "PBEsol": 23.8}, {"member": "Si_Ga, S = 1/2", "HSE06": 100.0, "DD-PBE0": 93.7, "r²SCAN": 106.0}, {"member": "Sn_Ga, S = 1/2", "HSE06": 101.0, "DD-PBE0": 93.7, "r²SCAN": 105.0, "PBEsol": 52.4}, {"member": "v_N, S = 1/2", "note": "In PBEsol this coupling differs between the one k-point and a mesh by 25% of the larger.", "HSE06": 10.2, "DD-PBE0": 10.2, "r²SCAN": 11.7, "PBEsol": 10.0}]}]}